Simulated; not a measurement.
{"formula": "KRa4F10", "space_group": "I4/m", "property": "plasma frequency and Fermi velocity", "method": {"name": "r²SCAN", "program": "The DFT code and BoltzTraP2 26.3.1", "known_error": "In our tests on 28 metals, its plasma frequencies missed the measured ones by 13% in the median and were mostly too high, most of all in the magnets Fe and FeSn, at 1.7 and 2.6 times the measured."}, "notes": ["BoltzTraP2 interpolated the bands from 282 irreducible k-points. The sums over the Fermi surface are at 300 K, without spin–orbit coupling. The plasma frequency is Drude's, unscreened. All electrons are taken to have one mean free path λ, which isn't calculated. Correlations that make electrons heavier are left out.", "These are the figures of the magnetic order that is given, and can change much with that order.", "The remaining notes are on the crystal's structure and ground state.", "Nearly all the compounds of Ra from which the hull is built are copies of like elements' compounds, so a missing competing phase is likelier than usual.", "r²SCAN can give a metal moments that are too large, or that the real one lacks, and can choose the wrong order."], "caution": "The crystal's structure or ground state is in some doubt; see the notes after the results.", "values": {"plasma_frequency_eV": 0.42, "rms_fermi_velocity_1e5_m_per_s": 0.31, "resistivity_times_mean_free_path_1e-16_ohm_m2": 94.7, "lowest_plasma_frequency_eV": 0.39, "highest_plasma_frequency_eV": 0.46, "resistivity_times_mean_free_path_along_best_axis_1e-16_ohm_m2": 82.0, "resistivity_times_mean_free_path_along_worst_axis_1e-16_ohm_m2": 103, "spin_polarisation_of_current_percent": -100}, "structure": {"cell": {"a": 10.05, "c": 6.359}, "sites": [["K", "2a", 0, 0, 0], ["Ra", "8h", 0.2008, 0.3984, 0], ["F", "4d", 0, 0.5, 0.25], ["F", "16i", 0.0993, 0.2057, 0.2537]], "relaxed_in": "r²SCAN", "starting_structure": "a guess, made by putting other elements into another crystal's structure, with its cell estimated from like compounds, by learned potentials and a fit to DFT's volumes"}, "ground_state": {"method": "r²SCAN", "program": "dft", "energy_above_hull_meV_per_atom": 52, "magnetic_order": "ferromagnetic", "kind_of_order_is_decided_in_this_method": false}, "notes_on_the_results": {"notes": ["The plasma frequency is 0.39 eV in the ab plane and 0.46 along c, with a root mean square of 0.42.", "The resistivity times λ is 103 × 10⁻¹⁶ Ω m² in the ab plane and 82.0 along c, with a harmonic mean of 94.7.", "The mean plasma frequency is 0.01 eV for the majority spin and 0.42 eV for the minority spin, which add in squares. In these sums the two spins have 0.00 and 1.49 states per eV and atom. With one relaxation time, the current's spin polarisation is 100%, in favour of the minority spin.", "The remaining notes are on the crystal's structure and ground state.", "The magnetic order is undecided, since a rougher run with opposed spins, which are slight within the atomic spheres, ended near or below parallel spins and wasn't followed up.", "The ground state's Fermi level lies less than 0.1 eV below a gap of about 6.8 eV, with 1 hole between them for every 15 atoms. The crystal's carriers and moments are those of holes in its anions' p bands. A functional without exact exchange spreads such holes too far, and so can a hybrid on the same symmetric structure. A real crystal would probably trap them, on single anions or in bonds between two, and not be a magnetic metal."]}, "run_times": {"this_property": ["r²SCAN single point with band energies, 5 runs (15 atoms, 320 k-points, spin-polarised): from 86 s (bands at 42 k-points) to 2.5 min (bands at 320 k-points) on 16 vCPUs (Intel Xeon), summing to 10 min.", "BoltzTraP2, band interpolation and Boltzmann transport, 3 runs (15 atoms): from 5 s (27 bands, 42 irreducible k-points) to 8 s (28 bands, 282 irreducible k-points) on 4 vCPUs (Intel Xeon), summing to 18 s.", "Together these used 2.7 vCPU-hours."]}}